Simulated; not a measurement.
{"series": "Slip in MnP-type IrSi", "what_changes": "the fault or slip", "about": "These values are gathered from the members' own records, and the series may have further members that aren't given here. A pair of members is compared in the methods that have both. The methods disagree on it if two put it in opposite orders, each by more than any stated margin, and it's otherwise too close to tell if one is within that margin. Signs are counted likewise. A percentage is null where the mean size is within the margin. Agreement between methods doesn't show that they're right.", "quantities": [{"quantity": "the highest energy on the straight path, in mJ/m²", "methods_and_checks": ["r²SCAN relaxed a member in the DFT code, with plane waves and PAW, and any other functional is a single point on that structure, scaled to its own volume but for HSE06 and TASK. The energy of slip hasn't been checked against measurements."], "members": [{"member": "slip by [0 0 1] on (0 1 0)", "r2SCAN": 1593.0, "PBEsol": 1667.0, "RPBE": 1449.0, "LDA": 1688.0}, {"member": "slip by [0 1 0] on (0 0 1)", "r2SCAN": 2899.0, "PBEsol": 2724.0, "RPBE": 2514.0, "LDA": 2773.0}, {"member": "slip by [0 1 0] on (1 0 1)", "r2SCAN": 1486.0, "PBEsol": 1466.0, "RPBE": 1305.0, "LDA": 1503.0}, {"member": "slip by [1 0 0] on (0 1 0)", "r2SCAN": 1642.0, "PBEsol": 1706.0, "RPBE": 1504.0, "LDA": 1758.0}], "agreement": {"margin": 5.0, "all methods": {"on_each_member's_sign": {"agree": 4, "disagree": 0}, "on_each_pair's_order": {"agree": 6, "disagree": 0}}, "PBEsol against r2SCAN": {"on_each_member's_sign": {"agree": 4, "disagree": 0}, "on_each_pair's_order": {"agree": 6, "disagree": 0}, "mean_difference": -14.2, "mean_absolute_difference_as_percent_of_the_mean_size": 4.4, "mean_absolute_difference_in_changes_between_members_as_percent_of_their_mean_size": 19.4}, "RPBE against r2SCAN": {"on_each_member's_sign": {"agree": 4, "disagree": 0}, "on_each_pair's_order": {"agree": 6, "disagree": 0}, "mean_difference": -212.0, "mean_absolute_difference_as_percent_of_the_mean_size": 11.1, "mean_absolute_difference_in_changes_between_members_as_percent_of_their_mean_size": 18.1}, "LDA against r2SCAN": {"on_each_member's_sign": {"agree": 4, "disagree": 0}, "on_each_pair's_order": {"agree": 6, "disagree": 0}, "mean_difference": 25.5, "mean_absolute_difference_as_percent_of_the_mean_size": 4.6, "mean_absolute_difference_in_changes_between_members_as_percent_of_their_mean_size": 18.8}}}]}